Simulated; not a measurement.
{"series": "Interstitial H at the prismatic ⟨a⟩ edge dislocation in hcp elements", "what_changes": "the host", "about": "These values are gathered from the members' own records, and the series may have further members that aren't given here. A pair of members is compared in the methods that have both. The methods disagree on it if two put it in opposite orders, each by more than any stated margin, and it's otherwise too close to tell if one is within that margin. Signs are counted likewise. A percentage is null where the mean size is within the margin. Agreement between methods doesn't show that they're right.", "quantities": [{"quantity": "the binding energy at the best place found, in eV (positive for attraction)", "methods_and_checks": ["Plane-wave PAW DFT, on periodic arrays of dislocations 1 to 4 nm apart. PBEsol relaxed the structures, or RPBE those of Fe, Co and Ni, and the other methods are single points. This kind of calculation narrowly missed its check against measurements. r²SCAN gave 9 of 13 bindings within a factor of 1.5 (median error 18%), while H in Al, N in Fe, O in Ta and Ag in Al were 36 to 70% too weak. Differences between like cases had 13 of 16 signs right, but a median error of 53%, where 50% was allowed. That covers only the hosts Al, Fe, Ni, Cu, Ag, Ta and W."], "members": [{"member": "Ti", "PBEsol": 0.17, "RPBE": 0.2}, {"member": "Co", "note": "Its record lists doubts.", "RPBE": 0.11, "r²SCAN": 0.1}, {"member": "Zr", "r²SCAN": 0.2, "RPBE": 0.2}, {"member": "Ru"}]}]}